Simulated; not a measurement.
{"property": "segregation of a dopant, solute or vacancy to a planar fault", "host": "AlN", "host_structure": "wurtzite", "fault": "inversion domain boundary of the type IDB* on (1 0 -1 0)", "guest": "Sn on a site of Al, at a charge of +1", "series": ["Guests on sites of Al at the inversion domain boundary of the type IDB* on (1 0 -1 0) in wurtzite AlN"], "definition": "A segregation energy is that of the cell with the guest at a site, less that with it at the reference, 9.0 Å from the fault's middle. A negative one means that the fault binds the guest. The two elements change places across the boundary, and one side is shifted by c/2, so that as built no like atoms bond. The cell has a uniform background of opposite charge, and no free carriers. The record is for this charge alone, which needn't be the stable one.", "method": "r²SCAN, with plane waves and PAW, in a fixed periodic cell of 336 sites, in which the faults lie 19 Å apart and the guest 9.3 Å from its images. The learned potential PET-MAD, which knows no charge, relaxed 24 starts, with the guest or its neighbours pushed off each site. r²SCAN relaxed every atom, from each ideal site, shaken and without symmetry. The plane waves faded out smoothly about a cutoff of 510 eV, with Gaussian smearing of 0.01 eV, and energies are taken to zero width. The k-mesh was 2×2×1, shifted off Γ. The DFT code's search for lower electronic states ran on each final structure, and included magnetic ones. HSE06 and PBEsol repeated the main sites as single points on r²SCAN's structures, at 480 and 480 eV. The structures were scaled by 1.002 for PBEsol, which brings the pure host to that functional's own volume. There is no spin–orbit coupling, and no vibration or temperature. Neighbours are listed out to 2.30 Å, or to 1.22 times the nearest one's distance if that is more.", "known_errors": "No segregation energy has been checked against a measurement. Wider or longer cells moved ten guests' energies by 0.003 eV (3%) on average, and at most by 0.019. A search with about three times the starts, and harder shakes, changed one of 32 cases drawn at random by over 0.01 eV: an interstitial H, by 0.08. None of those guests had a lone pair.", "segregation_energy_on_the_site_nearest_the_fault's_middle_eV": {"r2SCAN": 0.157, "HSE06": 0.159, "PBEsol": 0.137}, "agreement": "The methods agree on the sign. They span 0.022, or 15% of their mean size.", "lowest_site_near_the_fault": {"height_ang": -4.5, "segregation_energy_eV": {"r2SCAN": -0.016, "HSE06": -0.015, "PBEsol": -0.015}}, "sites": [{"height_ang": -0.94, "segregation_energy_eV": {"r2SCAN": 0.157, "HSE06": 0.159, "PBEsol": 0.137}, "r2SCAN": {"without_the_guest": {"neighbours_ang": "2 N at 1.874, 1 N at 1.883, 1 N at 1.921", "bader_charge_e": 2.5}, "neighbours_ang": "2 N at 2.012, 1 N at 2.023, 1 N at 2.097", "move_off_the_site_ang": 0.09, "bader_charge_e": 2.06, "gap_on_a_mesh_that_misses_the_band_edges_eV": 3.87}}, {"height_ang": -1.8, "segregation_energy_eV": {"r2SCAN": 0.076, "HSE06": 0.067, "PBEsol": 0.069}, "r2SCAN": {"without_the_guest": {"neighbours_ang": "2 N at 1.871, 1 N at 1.890, 1 N at 1.896", "bader_charge_e": 2.51}, "neighbours_ang": "2 N at 2.008, 1 N at 2.033, 1 N at 2.044", "move_off_the_site_ang": 0.01, "bader_charge_e": 2.08, "gap_on_a_mesh_that_misses_the_band_edges_eV": 4.06}}, {"height_ang": -3.61, "segregation_energy_eV": {"r2SCAN": 0.034}, "r2SCAN": {"without_the_guest": {"neighbours_ang": "2 N at 1.887, 2 N at 1.895", "bader_charge_e": 2.5}, "neighbours_ang": "2 N at 2.025, 1 N at 2.034, 1 N at 2.047", "move_off_the_site_ang": 0.01, "bader_charge_e": 2.06, "gap_on_a_mesh_that_misses_the_band_edges_eV": 3.94}}, {"height_ang": -4.5, "segregation_energy_eV": {"r2SCAN": -0.016, "HSE06": -0.015, "PBEsol": -0.015}, "r2SCAN": {"without_the_guest": {"neighbours_ang": "3 N at 1.888, 1 N at 1.901", "bader_charge_e": 2.5}, "neighbours_ang": "3 N at 2.027, 1 N at 2.051", "move_off_the_site_ang": 0.0, "bader_charge_e": 2.05, "gap_on_a_mesh_that_misses_the_band_edges_eV": 4.03}}, {"height_ang": -7.19, "segregation_energy_eV": {"r2SCAN": -0.002}, "r2SCAN": {"without_the_guest": {"neighbours_ang": "3 N at 1.888, 1 N at 1.900", "bader_charge_e": 2.5}, "neighbours_ang": "3 N at 2.027, 1 N at 2.050", "move_off_the_site_ang": 0.0, "bader_charge_e": 2.06, "gap_on_a_mesh_that_misses_the_band_edges_eV": 4.08}}, {"height_ang": 8.98, "role": "the reference", "stands_at_eV": 0.0, "r2SCAN": {"without_the_guest": {"neighbours_ang": "3 N at 1.888, 1 N at 1.900", "bader_charge_e": 2.5}, "neighbours_ang": "3 N at 2.027, 1 N at 2.050", "move_off_the_site_ang": 0.0, "bader_charge_e": 2.06, "gap_on_a_mesh_that_misses_the_band_edges_eV": 4.09}}], "clean_fault_r2SCAN": {"energy_mJ_per_m2": 245, "expansion_along_the_normal_ang": 0.029, "volume_for_each_site_ang3": 10.42}, "perfect_crystal_r2SCAN": {"space_group": "P6_3mc (186)", "unstrained_cell_to_which_the_indices_refer": {"a_ang": 3.107, "b_ang": 3.107, "c_ang": 4.979, "alpha": 90.0, "beta": 90.0, "gamma": 120.0}, "bulk_modulus_at_fixed_shape_and_sites_GPa": 211, "unstrained_gap_eV": 4.91}, "structures_r2SCAN": {"about": "The atoms are those nearest the guest, in Å from it, with z along the fault's normal.", "cell_ang": [[9.321, 0.0, 0.0], [0.0, 9.958, 0.0], [0.0, 0.0, 37.73]], "at_a_height_of_-0.94_ang": ["Sn 0.000 0.000 0.000", "N -1.680 0.554 -0.958", "N 1.680 0.555 -0.958", "N 0.000 -0.046 2.023", "N 0.000 -2.096 0.033", "Al 0.000 -1.993 1.945", "N 0.000 2.910 -0.001", "Al -1.594 2.455 -0.904", "Al 1.594 2.455 -0.904", "Al 3.155 -0.100 -0.001", "Al -3.156 -0.100 -0.001", "Al -1.580 -0.107 -2.745", "Al 1.580 -0.107 -2.745", "Al -1.574 -2.630 -0.879", "Al 1.574 -2.630 -0.879", "Al -1.591 0.590 2.809", "Al 1.591 0.590 2.809"], "at_the_reference": ["Sn 0.000 0.000 0.000", "N 1.664 -0.627 0.972", "N -1.664 -0.627 0.972", "N 0.000 -0.627 -1.928", "N 0.000 2.050 0.001", "N 0.000 -3.027 0.001", "Al 1.584 -2.538 0.925", "Al -1.584 -2.538 0.925", "Al 0.000 -2.539 -1.838", "Al 1.588 2.558 0.927", "Al -1.588 2.558 0.927", "Al 0.000 2.557 -1.842", "Al 3.152 0.018 -0.001", "Al -3.152 0.018 -0.001", "Al 1.586 0.016 -2.753", "Al -1.587 0.016 -2.753", "Al 1.579 0.016 2.763", "Al -1.579 0.016 2.763"]}, "run_times": ["r²SCAN relaxation of the perfect crystal, in the DFT code (4 atoms): 10 s on 8 vCPUs (AMD EPYC).", "a search of a boundary's structures on the learned potential PET-MAD (56 atoms): 50 s on 16 vCPUs (AMD EPYC).", "r²SCAN relaxation of a fault, with single points of it and of the perfect crystal, in the DFT code (56 atoms): 285 s on 16 vCPUs (AMD EPYC).", "a search of a guest's sites and forms on the learned potential PET-MAD (336 atoms): 266 s on 16 vCPUs (AMD EPYC).", "r²SCAN runs of the wide cell without a guest, in the DFT code, 2 runs (336 atoms): 19 to 100 s each on 16 vCPUs (AMD EPYC).", "r²SCAN relaxation and single point of a guest at one site, in the DFT code, 6 runs (336 atoms): 275 to 998 s each on 16 vCPUs (AMD EPYC, Intel Xeon).", "HSE06 single points on r²SCAN's structures, in the DFT code (336 atoms): 3,608 s on 32 vCPUs (AMD EPYC 9755).", "PBEsol search for the perfect crystal's volume, in the DFT code (4 atoms): 4 s on 8 vCPUs (AMD EPYC).", "PBEsol single points on r²SCAN's structures, in the DFT code, 4 runs (336 atoms): 128 to 270 s each on 16 vCPUs (AMD EPYC 9755, Intel Xeon)."]}